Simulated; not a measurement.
{"property": "local vibrational modes of a defect", "host": "4H-SiC", "formula": "SiC", "defect": "B on a site of Si", "symbol": "B_Si", "charge": "-1", "space_group_of_the_host": "P6_3mc", "series": ["Local modes of an atom on a site of Si in 4H-SiC", "Local modes of B_Si in 4H-SiC, by charge", "Local modes of B_Si(-1) across hosts"], "method": "Every value is calculated by DFT, and not measured, in the plane-wave PAW program VASP 6.6.1, and is in the meta-GGA r²SCAN unless it's under another method's name. The cell has 96 sites, on the lattice of r²SCAN in our DFT code, with one mean-value k-point, a cutoff of 500 eV and the PAW files B_GW, C_GW_new and Si. Its charge has a uniform background, and its forces no correction for that. Each run began with a rough one in PBEsol, from neutral atoms, whose mismatch in charge can set off a BRMIX warning there. The form and spin that it starts from were the lowest at this charge in HSE06, in a search of many sites, shapes and spins in our DFT code, on an earlier build, in which this charge is stable for some Fermi levels. That leaves out states whose carrier spreads into the host's bands. Such a search misses a lower form in about 4% of cases. r²SCAN relaxed that start, and moved the light atom (B#1) by ±0.02 Å along three axes. The other force constants began as the perfect supercell's in r²SCAN, with guessed springs for new bonds. Those that a local mode needs were then calculated, by further moves along it, until at least 95% of it lay along calculated moves. That analysis is by our own code. To compare methods, the screened hybrid HSE06 and the GGAs PBEsol and RPBE were each set to relax the defect in that cell, and to move it there along the highest of those modes, up to three (only the highest of a degenerate set), allowing for a small change in their shape. All keep that one lattice. Each method's own would change its values. There is no dispersion term, spin–orbit coupling, temperature or zero-point expansion of the lattice.", "lab_check": "For modes of heavier atoms, r²SCAN passed a check against 45 measured lines in semiconductors, with none in an oxide. It found no mode for one. Its harmonic values of the rest were 2.0% off on average and 9% at worst, and its changes between defects in one host were 8% off, with the right sign in 269 of the 270 that were over 3%. HSE06 was about 2% off, and PBEsol and RPBE 3 to 4% too low. Over both H and heavier atoms, 45 isotope shifts were 4.6% off. Most of the measured lines were read in abstracts, reviews and tables, and no mode in a gap of the host's bands was among them.", "known_error": "In 95 defects in oxides, nitrides and other crystals with wide gaps, a cell of about twice this size changed local modes by 0.5% on average and 2.6% at most, but for one that relaxed otherwise. A 2×2×2 k-mesh changed those of about 120 defects by 0.2% on average and 3% at most. Harder PAW files at 950 eV changed 115 defects' modes by 0.5% on average and 7% at most. Moving every atom changed three defects' by at most 0.2%. A mode near a band's edge can count as local in one cell and not in another, and one can be missed if it's weakly localised, above all in a gap, or if it lies mostly on a displaced neighbour. Under 1,000 cm⁻¹ HSE06's values, which come from its forces, are now and then rough. ", "definitions": "A local mode here lies outside the perfect crystal's phonon bands (over 1% above their top, or in a gap and 2.5% clear of them), and has at least 30% of its kinetic energy on the light atoms and their neighbours. The defect's other atoms may have modes of their own, which are given apart, and only where they were calculated and lie over 2% above the bands. The point group is that of the atoms within about 3 Å of the defect, to 0.05 Å. Modes that it makes degenerate are given as one, at their mean, since the cell's shape and its k-points can split them, and can lower the point group too. Wavenumbers are harmonic unless they're called anharmonic, and are for each element's commonest isotope. Whether a mode shows in infrared absorption or Raman scattering isn't calculated. A light atom's force constants and own wavenumbers are with every other atom held, along its three principal axes, and aren't lines of a spectrum. Its quartiles are those of the wavenumbers among which its kinetic energy along that axis is shared once all atoms move. Inside the host's bands these are rough, since they rest mostly on the perfect crystal's force constants, and are no sharp lines. A small v is a vacancy.", "structure_in_r²SCAN": {"shape": "One B lies on a 4-fold site of Si, with 4 C at 1.77 to 1.79 Å.", "point_group": "C3v", "atoms_Å": {"B#1": "0.000 0.000 0.000", "C#2": "1.442 0.834 -0.586", "C#3": "-0.002 -1.668 -0.587", "C#4": "-1.445 0.834 -0.587", "C#5": "0.000 0.000 1.787"}, "largest_force_left_eV/Å": 0.008}, "electrons_in_r²SCAN": {"net_spin_μB": 0, "least_gap_within_one_spin_at_the_k_point_eV": 3.03, "energies_of_other_net_spins_above_it_unrelaxed_eV": {"2 μB": 3.01}}, "top_of_the_host's_phonon_bands_in_r²SCAN": "956 cm⁻¹, from the force constants of a perfect cell of 160 sites. Those lack the long-range field of the longest longitudinal optical waves, which may lie higher, or in a gap. Without that field a gap among the optical bands can also close, and a mode in it then isn't listed.", "local_modes": [{"r²SCAN_wavenumber_cm⁻¹": 718, "degeneracy": 1, "lies": "in the gap between the host's phonon bands, from 627 to 740 cm⁻¹", "motion": "It's mostly a motion of other atoms, with under a tenth of its kinetic energy on B#1.", "shares_of_its_kinetic_energy": {"C#3": 0.17, "C#2": 0.16, "C#4": 0.15, "C#5": 0.14}, "moves_for_a_longest_of_1": {"C#2": "0.83 0.43 -0.29", "C#3": "0.01 -0.95 -0.31", "C#4": "-0.81 0.43 -0.26", "C#5": "-0.01 0.00 0.91"}, "changes_of_bonds_with_those_moves": {"B#1–C#2": 0.98, "B#1–C#3": 1.02, "B#1–C#4": 0.94, "B#1–C#5": 0.89}, "by_method_cm⁻¹": {"r²SCAN": 718, "HSE06": 726, "PBEsol": 713, "RPBE": 718}, "methods'_range_as_%_of_their_mean": 1.8}, {"r²SCAN_wavenumber_cm⁻¹": 668, "degeneracy": 2, "split_in_this_cell_into_cm⁻¹": [669, 667], "lies": "in the gap between the host's phonon bands, from 627 to 740 cm⁻¹", "shares_of_its_kinetic_energy": {"C#4": 0.24, "C#2": 0.2, "C#3": 0.18, "B#1": 0.14}, "isotopes_in_r²SCAN": [{"change": "¹⁰B in place of ¹¹B at B#1", "wavenumber_cm⁻¹": 674, "shift_cm⁻¹": 5.9}], "by_method_cm⁻¹": {"r²SCAN": 669, "HSE06": 692, "PBEsol": 692, "RPBE": 693}, "methods'_range_as_%_of_their_mean": 3.5}, {"r²SCAN_wavenumber_cm⁻¹": 665, "degeneracy": 1, "lies": "in the gap between the host's phonon bands, from 627 to 740 cm⁻¹", "motion": "It's mostly a motion of other atoms, with under a tenth of its kinetic energy on B#1.", "shares_of_its_kinetic_energy": {"C#5": 0.45, "C#3": 0.1, "C#2": 0.07, "B#1": 0.06}, "moves_for_a_longest_of_1": {"B#1": "0.08 -0.05 -0.36", "C#2": "-0.30 -0.18 0.15", "C#3": "0.00 0.43 0.16", "C#4": "0.11 -0.06 0.06", "C#5": "0.00 0.01 1.00"}, "changes_of_bonds_with_those_moves": {"B#1–C#2": -0.55, "B#1–C#3": -0.62, "B#1–C#4": -0.17, "B#1–C#5": 1.36}, "isotopes_in_r²SCAN": [{"change": "¹⁰B in place of ¹¹B at B#1", "wavenumber_cm⁻¹": 668, "shift_cm⁻¹": 2.5}, {"change": "¹³C in place of ¹²C at C#5", "wavenumber_cm⁻¹": 653, "shift_cm⁻¹": -12.5}], "by_method_cm⁻¹": {"r²SCAN": 665, "HSE06": 683, "PBEsol": 681, "RPBE": 683}, "methods'_range_as_%_of_their_mean": 2.7}], "light_atoms_in_r²SCAN": [{"atom": "B#1", "neighbours_Å": {"C#2": 1.766, "C#3": 1.768, "C#4": 1.769, "C#5": 1.787}, "principal_axes": [{"axis": "-0.61 -0.79 0.02", "force_constant_eV/Å²": 15.5, "own_wavenumber_cm⁻¹": 620, "quartiles_cm⁻¹": [530, 620, 670]}, {"axis": "-0.79 0.61 -0.05", "force_constant_eV/Å²": 15.4, "own_wavenumber_cm⁻¹": 617, "quartiles_cm⁻¹": [530, 620, 670]}, {"axis": "-0.03 0.04 1.00", "force_constant_eV/Å²": 14.7, "own_wavenumber_cm⁻¹": 602, "quartiles_cm⁻¹": [540, 600, 630]}]}], "bonds_by_method_Å": {"mean from B#1 to C#2, C#3, C#4 and C#5": {"r²SCAN": 1.772, "HSE06": 1.767, "PBEsol": 1.756, "RPBE": 1.759}}, "host_crystal": {"primitive_cell_Å": ["3.0779 0.0000 0.0000", "-1.5390 2.6655 0.0000", "0.0000 0.0000 10.0772"], "supercell_matrices": {"96 sites": [[4, 2, 0], [-2, 2, 0], [1, 2, 1]]}}, "run_times": ["r²SCAN relaxation, force constants and local modes, in VASP, in the small cell (96 atoms): 1,660 s on 16 vCPUs (Intel Xeon).", "HSE06 relaxation and displacements, in VASP, in the small cell (96 atoms): 1,234 s on 32 vCPUs (Intel Xeon).", "PBEsol relaxation and displacements, in VASP, in the small cell (96 atoms): 264 s on 16 vCPUs (AMD EPYC).", "RPBE relaxation and displacements, in VASP, in the small cell (96 atoms): 288 s on 16 vCPUs (AMD EPYC).", "r²SCAN single point at another spin, in VASP, in the small cell (96 atoms): 109 s on 16 vCPUs (Intel Xeon)."]}